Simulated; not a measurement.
{"formula": "Y3SbO3", "space_group": "C2/m", "property": "Seebeck coefficient against doping and temperature", "of": {"carriers": "electrons"}, "method": {"name": "Boltzmann equation at a constant relaxation time, on r²SCAN's bands with spin–orbit coupling", "program": "The DFT code and BoltzTraP2 26.3.1", "known_error": "In our tests on 18 doped crystals with gaps under 1 eV in r²SCAN, it missed 76 measured coefficients by 24 μV/K in the median, and nine in ten by under 100. Our checks add no k-points between the lines that a note describes, so a value can occasionally be off by several times what they show, above all where many bands cross near an edge, as in a supercell."}, "notes": ["Each mass is that of one parabolic band with as many electrons and the same conductivity or Seebeck coefficient. Those are of the electrons alone, and count the undoped crystal's own among them.", "While one sign of carrier conducts, the coefficient depends on how the relaxation time changes with energy, and not on its length. The second set of values has scattering in proportion to the density of states, which in doped crystals missed measurements by more, nearly always falling short, and sometimes had the wrong sign.", "Doping only moves the Fermi level in the static crystal's bands, which is crude at 10²¹ per cm³. Phonon drag and polarons are left out, and whether the crystal can be so doped or so heated isn't calculated."], "caution": "Some of these results are doubtful; see the notes after them.", "structure": {"cell": {"a": 13.067, "b": 3.856, "c": 11.702, "beta": 118.43}, "sites": [["Y", "4i", 0.1204, 0, 0.4419], ["Y", "4i", 0.1285, 0, 0.9009], ["Y", "4i", 0.3431, 0, 0.793], ["Sb", "4i", 0.3813, 0, 0.3189], ["O", "4i", 0.0629, 0, 0.1924], ["O", "4i", 0.3108, 0, 0.5913], ["O", "4i", 0.3363, 0, 0.9851]], "relaxed_in": "r²SCAN", "starting_structure": "a guess, made by putting other elements into another crystal's structure, and relaxing or resizing it with learned potentials"}, "values": {"net_doping_per_cm3": [1e+18, 1e+19, 1e+20, 1e+21], "seebeck_coefficient_microvolt_per_K": {"300 K": [-707, -509, -311, -114], "600 K": [97, -531, -356, -154], "900 K": [388, 218, -342, -181]}, "seebeck_coefficient_with_scattering_by_density_of_states_microvolt_per_K": {"300 K": [-714, -516, -323, -160], "600 K": [535, -490, -407, -209], "900 K": [448, 415, -289, -210]}, "seebeck_coefficient_by_axis_microvolt_per_K": {"best conducting": {"300 K": [-691, -493, -294, -87], "600 K": [352, -533, -385, -182], "900 K": [442, 348, -329, -198]}, "second": {"300 K": [-729, -531, -334, -145], "600 K": [-587, -523, -326, -119], "900 K": [-196, -388, -351, -154]}, "third": {"300 K": [-708, -510, -312, -115], "600 K": [-553, -548, -352, -147], "900 K": [-153, -369, -377, -179]}}, "conductivity_over_relaxation_time_1e18_per_ohm_m_s": {"300 K": [0.0095, 0.095, 0.94, 8.3], "600 K": [0.021, 0.083, 0.81, 7.6], "900 K": [0.48, 0.32, 0.8, 7.4]}, "conductivity_over_relaxation_time_by_axis_1e18_per_ohm_m_s": {"best conducting": {"300 K": [0.015, 0.15, 1.4, 12], "600 K": [0.045, 0.11, 1.1, 11], "900 K": [1.3, 0.8, 1.3, 12]}, "second": {"300 K": [0.01, 0.1, 1.0, 10], "600 K": [0.013, 0.11, 1.0, 8.6], "900 K": [0.092, 0.13, 0.86, 7.4]}, "third": {"300 K": [0.0035, 0.035, 0.34, 3.1], "600 K": [0.0039, 0.03, 0.29, 2.7], "900 K": [0.033, 0.043, 0.28, 2.6]}}, "undoped_seebeck_coefficient_microvolt_per_K": {"600 K": 549, "900 K": 398}, "undoped_seebeck_coefficient_with_scattering_by_density_of_states_microvolt_per_K": {"600 K": 628, "900 K": 446}, "undoped_seebeck_coefficient_by_axis_microvolt_per_K": {"best conducting": {"600 K": 621, "900 K": 445}, "second": {"600 K": -173, "900 K": -161}, "third": {"600 K": -69, "900 K": -119}}, "undoped_conductivity_over_relaxation_time_1e18_per_ohm_m_s": {"600 K": 0.036, "900 K": 0.52}, "undoped_conductivity_over_relaxation_time_by_axis_1e18_per_ohm_m_s": {"best conducting": {"600 K": 0.097, "900 K": 1.4}, "second": {"600 K": 0.0075, "900 K": 0.09}, "third": {"600 K": 0.0025, "900 K": 0.032}}, "undoped_carriers_of_each_sign_per_cm3": {"600 K": 4.1e+17, "900 K": 6.1e+18}, "fermi_level_above_the_conduction_band_bottom_eV": {"300 K": [-0.16, -0.1, -0.04, 0.04], "600 K": [-0.35, -0.24, -0.12, 0.03], "900 K": [-0.42, -0.37, -0.2, 0.0]}, "conductivity_mass_in_electron_masses": {"300 K": [3.0, 3.0, 3.0, 3.4], "600 K": [3.5, 3.5, 3.5, 3.7], "900 K": [3.7, 3.7, 3.7, 3.8]}, "seebeck_mass_in_electron_masses": {"300 K": [5.2, 5.2, 5.1, 4.2], "600 K": [3.7, 3.7, 3.7, 3.2], "900 K": [3.1, 3.1, 3.0, 2.7]}, "highest_power_factor_over_relaxation_time_1e10_W_per_m_K2_s": {"300 K": 13, "600 K": 19, "900 K": 24}, "doping_at_that_power_factor_per_cm3": {"300 K": 5e+20, "600 K": 7e+20, "900 K": 1e+21}, "seebeck_coefficient_at_that_power_factor_microvolt_per_K": {"300 K": -180, "600 K": -185, "900 K": -181}, "gap_of_these_bands_eV": 0.7}, "ground_state": {"method": "r²SCAN", "program": "dft", "energy_above_hull_meV_per_atom": 39, "magnetic_order": "none"}, "notes_on_the_results": {"notes": ["The undoped crystal's own electrons and holes change the coefficient by 10 μV/K or more up to 10¹⁹ per cm³ at 600 K and up to 10²⁰ at 900 K, and the second set's often at heavier doping and lower temperature too. Those values, of which some even have their sign reversed, hang on the gap, and on giving electrons and holes the same relaxation time. r²SCAN usually makes a gap too narrow. HSE06 gives these bands a gap of 0.95 eV.", "The bands have a gap of 0.70 eV, against a gap of 0.70 eV without spin–orbit coupling.", "Within 0.3 eV of their bottom, the conduction bands have minima at a point near k = (1, 0.33, 0) (2 valleys). Here k is in the reciprocal axes of the conventional cell. Valleys with a barrier of under 15 meV between them count as one. Where two bands cross, the interpolation can make the crossing look like a valley.", "The sums count the calculated bands' states within 1.2 eV of the band edges, with BoltzTraP2's limit on the Fermi function's argument (fd._FD_XMAX) set to 60. For the second set, our script finds the mean squared velocity at each energy in bins of 0.005 meV, on up to eight randomly shifted k-meshes.", "BoltzTraP2 interpolated the bands from 1,750 k-points that symmetry leaves distinct, and misses further points near the edges by about 1 meV. The crystal's lattice planes lie up to 10.3 Å apart, so each k-point near a band edge was put on a line of 16 across the zone, at right angles to those planes. As a check, the sums were repeated with lines of half as many, and with a Fourier series that is smoother from one line to the next, each time with other random shifts. That changes the given tables of Seebeck coefficients and conductivities by 1% or less, with a coefficient's size taken as at least 86 μV/K and at most 500.", "The undoped values hang on the gap, and the coefficient above all on the assumption that electrons and holes have the same relaxation time. At 300 K so few carriers cross the gap that they aren't given.", "The values without an axis are for grains of all orientations side by side. In so low a symmetry the axes are the conductivity's principal ones, which are found anew at each doping and temperature. It can conduct under 5% as well along the third as it does at best, so the coefficient there is of little use, and a few carriers of the other sign can set it.", "The highest power factor is sought among the dopings of 10¹⁷ to 10²¹ per cm³ that give the coefficient the carriers' own sign, and leave the Fermi level within 0.5 eV of the gap. At 900 K it is still rising at one of those limits.", "The remaining notes are on the crystal's structure and ground state.", "At its size, the gap in r²SCAN is typically 20 to 40% too narrow, by our tests, and can be under half the real one."]}, "run_times": {"this_property": ["r²SCAN+SOC single point with band energies, 3 runs (14 atoms, 80 k-points): from 42 s (bands at 51 k-points) to 2.5 min (bands at 248 k-points) on 16 vCPUs (Intel Xeon), summing to 5.6 min.", "r²SCAN+SOC single point with band energies, 6 runs (14 atoms, 80 k-points, bands at 209 k-points): 73 s to 3.1 min each on 16 vCPUs (Intel Xeon), summing to 14 min.", "BoltzTraP2, band interpolation and Boltzmann transport, 3 runs (14 atoms, 8 bands): from 9 s (884 irreducible k-points) to 26 s (1,750 irreducible k-points) on 4 vCPUs (AMD EPYC), summing to 52 s.", "BoltzTraP2, band interpolation and search for valleys (14 atoms, 8 bands, 502 irreducible k-points): 4 s on 4 vCPUs (AMD EPYC).", "Together these used 5.4 vCPU-hours."]}}